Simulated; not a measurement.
{"reaction": "TaHBr4 + BH3 → TaH2Br3 + BH2Br", "what": "Exchange of ligands in the gas: Br on Ta changes places with H on the B of BH3.", "about": "One reaction of two uncharged molecules in the gas. The first is a precursor for atomic layer or chemical vapour deposition, a fragment of one or the product of its earlier exchanges, and the other a co-reactant, etchant, by-product or radical that it may meet. Such reactions run where doses overlap, and are only analogues of those on a surface. The reaction was listed by rule, so the same pair may react faster in another way, and its molecules may never have been made. Each is taken as a monomer, though some, such as BH3 and many of Al's, dimerise. Formulas show which atoms are joined, and no multiple bonds.", "method": {"program": "PySCF 2.15.1, in Gaussian basis sets with density fitting. Elements beyond Kr have scalar-relativistic core potentials, and lighter ones no relativity.", "search": "The learned potential OrbMol-v2 searched each molecule's shapes, conformers and spins. It sought the path from random guesses with the bonds half made, and by drawing the free molecules together, and followed each saddle down on both sides. Isomers of one complex are taken to interconvert freely.", "structures": "The lowest few forms of each molecule and the lowest path's saddles were relaxed in ωB97X-D3(BJ), in def2-TZVP with def2-SVP on C and H. So were that path's intermediates, and the reactants' complex and the deepest one where the potential binds them by over 34 kJ/mol, in one whole spin. That functional also gave the harmonic vibrations (by finite differences), the dipoles, the Mayer bond orders and the Hirshfeld charges, whose free atoms are spherical, spin-restricted Hartree–Fock ones.", "energies": "Single points on those structures in def2-TZVPD, with no counterpoise correction. ωB97M-V is the main method, and each molecule has the spin that is lowest in it. Open shells are unrestricted, and so is a singlet saddle, pair's complex or molecule with a partly filled d shell, where ωB97X-D3(BJ) finds that lower. Those states were tested for stability only in that functional, from which the others start. The d⁰ molecules of Cr, Ru and Os were tested too, unless a doubt says otherwise, but are taken as open shells only where all four functionals prefer that by 8 kJ/mol or more, since exact exchange favours it. Other singlet molecules are restricted and untested. r²SCAN has no exact exchange, and usually puts barriers too low. Spin–orbit coupling is left out, but for the levels of free O, OH and halogen atoms, which are from separate first-order PBE0 runs in our DFT code.", "CCSD(T)": "On restricted Hartree–Fock orbitals with a frozen core, in def2-TZVPP, plus MP2's change on going to def2-QZVPP. It isn't extrapolated to a complete basis. Transition metals' outer s and p shells, and the d shells of Ga to Br and In to I, are correlated in these valence bases with no counterpoise correction, which overbinds their saddles and complexes (by up to 26 kJ/mol, or 39%, in a few tests in MP2).", "thermal_terms": "Ideal gases at 1 bar, of rigid rotors with unscaled harmonic vibrations, each in one conformer. The entropy of modes under about 100 cm⁻¹ is damped by Grimme's formula. All the methods share these terms.", "rates": "Transition-state theory from the free reactants over each saddle, with Eckart's tunnelling. That is in series with their meeting, as hard spheres 5 Å across, and with the products' parting, by detailed balance with such a meeting (or for a single product, with its falling apart at kT/h). They're forward rates, in the limit of high pressure, with any complex in a steady state. An error of 10 kJ/mol changes one eightfold at 300 °C. The shared entropies' error can be tenfold too, and isn't in the spread."}, "known_errors": ["Against measurements on small molecules, ωB97M-V missed three of our five marks. Its reaction enthalpies are off by 7 kJ/mol on average (8%) in 27 cases with no transition metal, which passed, and by 20 (24%) in 14 with one, which missed. Its 16 rates of abstraction are off threefold on average, which passed. Its 12 other rates are off twentyfold, and their changes between like cases by 106%, which missed. The worst are its only two of transition metals: Ti(NMe2)4 with NH3 is ten million times too slow, for no known reason, and Fe(CO)4 with H2, which changes spin, 20,000 times too fast. Its 20 activation energies are off by 7 kJ/mol (42%), which missed. In that order CCSD(T), which lacks that Ti case, is off by 6%, 16%, elevenfold, eightfold and 21%. Four more cases have no calculated rate. Nearly all the rates are of silanes and germanes, and none is of Mo, W, Ru, Rh or Ir, nor of an exchange between centres, a silylation, an addition to an oxo or a transfer of O.", "In 47 random cases with a rate, most of them small, a separate search from other random starts gave one over ten times higher in 1 (2%), by 300,000 times, and over ten times lower in 2.", "DFT refines only the potential's lowest saddle for a stage, unless that fails. "], "molecules": {"TaHBr4": {"spin": "singlet", "reacting_bonds": ["Ta–Br 2.41 Å, order 1.21"], "charges_e": ["Ta +0.47"], "dipole_D": 0.52, "symmetry_number": 2}, "BH3": {"spin": "singlet", "reacting_bonds": ["B–H 1.20 Å, order 0.98"], "charges_e": ["B +0.18"], "dipole_D": 0.0, "symmetry_number": 6}, "TaH2Br3": {"spin": "singlet", "reacting_bonds": ["Ta–H 1.74 Å, order 0.97"], "charges_e": ["Ta +0.48"], "dipole_D": 0.52, "symmetry_number": 2}, "BH2Br": {"spin": "singlet", "reacting_bonds": ["B–Br 1.89 Å, order 1.34"], "charges_e": ["B +0.15"], "dipole_D": 0.66, "symmetry_number": 2}}, "reaction_enthalpy_at_298_K_kJ_mol": {"ωB97M-V": 49.4, "PW6B95-D3(BJ)": 55.1, "PBE0-D3(BJ)": 51.7, "r²SCAN-D4": 53.8, "CCSD(T)": 55.0, "range": "5.7 kJ/mol, 11% of their mean size", "signs": "agree"}, "of_which_zero_point_kJ_mol": 2.5, "reaction_entropy_at_298_K_J_mol_K": 20.5, "ωB97M-V_reaction_free_energy_at_1_bar_kJ_mol": {"100 °C": 41.5, "200 °C": 39.1, "300 °C": 36.7, "400 °C": 34.2}, "paths": [{"whole_spin": "singlet", "tries": 64, "path": "The lowest found. A lower one may exist.", "stages": [{"no_barrier": "On the potential the free reactants can fall together into an intermediate with both the old and the new bonds with no barrier. ωB97X-D3(BJ) single points at 22 places on that approach, from +2 to -83 kJ/mol over those molecules in their lowest spins, show none over 4 kJ/mol, though one between two of them wouldn't show, and that functional and basis tend to bind more than ωB97M-V does."}, {"no_barrier": "On the potential the free products can fall together into an intermediate with both the old and the new bonds with no barrier. ωB97X-D3(BJ) single points at 24 places on that approach, from +1 to -157 kJ/mol over those molecules in their lowest spins, show none over 4 kJ/mol, though one between two of them wouldn't show, and that functional and basis tend to bind more than ωB97M-V does."}], "lowest_complexes_found": [{"what": "an intermediate with both the old and the new bonds", "enthalpy_over_the_free_reactants_at_298_K_kJ_mol": {"ωB97M-V": -72.5, "PW6B95-D3(BJ)": -85.0, "PBE0-D3(BJ)": -89.3, "r²SCAN-D4": -76.3, "range": "16.8 kJ/mol, 21% of their mean size", "signs": "agree"}, "entropy_at_298_K_J_mol_K": -153.7, "parting": ["Ta–Br 2.70 Å, order 0.51", "B–H 1.27 Å, order 0.60"], "forming": ["Ta–H 1.97 Å, order 0.33", "B–Br 2.04 Å, order 0.90"], "other_bonds_between_the_two": ["Ta–B 2.34 Å, order 0.39", "Ta–H 2.12 Å, order 0.25"], "charge_on_the_first_reactants_atoms_e": 0.09}]}], "rates": {"no_saddle": "The methods enter only by the reaction's free energy, so their agreement says nothing of the rate's error.", "°C": [100, 200, 300, 400], "log10_rate_constant_cm3_per_molecule_and_s": {"ωB97M-V": [-15.4, -13.9, -12.8, -12.1], "PW6B95-D3(BJ)": [-16.2, -14.5, -13.4, -12.6], "PBE0-D3(BJ)": [-15.7, -14.1, -13.1, -12.3], "r²SCAN-D4": [-16.0, -14.3, -13.2, -12.5], "CCSD(T)": [-16.2, -14.5, -13.4, -12.6], "range": [0.8, 0.6, 0.6, 0.5]}, "ωB97M-V_log10_chance_per_collision": [-6.2, -4.7, -3.7, -3.0], "ωB97M-V_limited_at_300_°C_by": "the products' parting, so this is only a ceiling, and the need to line up can make the real rate far lower"}, "run_times": ["search over shapes, conformers and spins, with the learned potential OrbMol-v2, 4 runs (4 to 6 atoms): 12 to 24 s each on 4 vCPUs (AMD EPYC).", "ωB97X-D3(BJ) relaxations and vibrations, and single points in four functionals, in PySCF, 3 runs (6 atoms): 346 to 645 s each on 8 vCPUs (AMD EPYC, Intel Xeon).", "ωB97X-D3(BJ) relaxations and vibrations, and single points in four functionals, in PySCF, 2 runs (4 atoms): 14 to 43 s each on 4 vCPUs (AMD EPYC).", "search for a reaction's path, with the learned potential OrbMol-v2 (10 atoms): 219 s on 16 vCPUs (AMD EPYC).", "ωB97X-D3(BJ) single points along a path, in PySCF, 2 runs (10 atoms): 418 to 952 s each on 8 vCPUs (AMD EPYC).", "ωB97X-D3(BJ) relaxation of a complex, its vibrations, and single points in four functionals, in PySCF (10 atoms): 1,333 s on 8 vCPUs (AMD EPYC).", "CCSD(T) in a triple-zeta basis, and MP2 in that and a quadruple-zeta one, in PySCF, 2 runs (6 atoms): 317 to 1,261 s each on 16 vCPUs (AMD EPYC).", "CCSD(T) in a triple-zeta basis, and MP2 in that and a quadruple-zeta one, in PySCF, 2 runs (4 atoms): 5 to 48 s each on 4 vCPUs (AMD EPYC).", "search for forms with the ligands in other places, with the learned potential OrbMol-v2 (6 atoms): 31 s on 4 vCPUs (AMD EPYC)."]}